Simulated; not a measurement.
{"series": "Diffusion of Cu along the Σ5 (001) twist boundary of metals", "what_changes": "the host", "about": "These values are gathered from the members' own records, and the series may have further members that aren't given here. A pair of members is compared in the methods that have both. The methods disagree on it if two put it in opposite orders, each by more than any stated margin, and it's otherwise too close to tell if one is within that margin. Signs are counted likewise. A percentage is null where the mean size is within the margin. Agreement between methods doesn't show that they're right.", "quantities": [{"quantity": "activation energy in the easiest direction, in eV", "methods_and_checks": ["r²SCAN forms and saddles in the DFT code, from a learned potential's search, with the other methods as single points on those structures, scaled to their own lattices. They're at 0 K, with one defect in a small periodic cell. Each activation energy counts from the lowest state in its own cell, so a boundary that binds the mover can have a higher one than the crystal and still carry more. H, B, C, N and O were made to travel only as interstitials. This sort missed its lab check, of activation energies in metals. Differences between guests in one metal were off by 0.41 eV, or 148% of their measured size. Differences between metals' self-diffusion were off by 0.50 eV, or 54% of their measured size. Most guests' measurements are of the triple product, which includes segregation, and were compared with the route's top over the guest in the perfect crystal. The median of three of our higher-energy boundaries stood for a polycrystal. Each was taken in its easiest direction, though a real polycrystal needs the harder ones too."], "members": [{"member": "Al (fcc)", "note": "For Cu in place of Al, with one Al vacancy, at the boundary: in its lowest form the two sides have sheared by 0.5 Å, which one defect couldn't do to a wide boundary, so its energy depends on the cell's coverage. For Cu in place of Al, with one Al vacancy, at the boundary: its highest hop along [310] moves 4 atoms at once, by 6.9 Å in all, in a cell only 8.9 Å wide, so its barrier may depend on that width.", "r²SCAN": 0.98, "PBEsol": 0.8, "RPBE": 0.82}, {"member": "Mo (bcc)", "r²SCAN": 2.45, "PBEsol": 2.62, "RPBE": 2.4}, {"member": "Rh (fcc)", "r²SCAN": 1.8, "PBEsol": 1.91, "RPBE": 1.62}, {"member": "Ir (fcc)", "r²SCAN": 2.41, "PBEsol": 2.52, "RPBE": 2.2}], "agreement": {"margin": 0.05, "all methods": {"on_each_member's_sign": {"agree": 4, "disagree": 0}, "on_each_pair's_order": {"agree": 5, "disagree": 0, "too_close_to_tell": 1}}, "PBEsol against r²SCAN": {"on_each_member's_sign": {"agree": 4, "disagree": 0}, "on_each_pair's_order": {"agree": 5, "disagree": 0, "too_close_to_tell": 1}, "mean_difference": 0.0525, "mean_absolute_difference_as_percent_of_the_mean_size": 7.5, "mean_absolute_difference_in_changes_between_members_as_percent_of_their_mean_size": 20.9}, "RPBE against r²SCAN": {"on_each_member's_sign": {"agree": 4, "disagree": 0}, "on_each_pair's_order": {"agree": 5, "disagree": 0, "too_close_to_tell": 1}, "mean_difference": -0.15, "mean_absolute_difference_as_percent_of_the_mean_size": 7.9, "mean_absolute_difference_in_changes_between_members_as_percent_of_their_mean_size": 10.0}}}, {"quantity": "segregation energy of the lowest state, in eV (negative where it's bound)", "methods_and_checks": ["r²SCAN forms and saddles in the DFT code, from a learned potential's search, with the other methods as single points on those structures, scaled to their own lattices. They're at 0 K, with one defect in a small periodic cell. Each activation energy counts from the lowest state in its own cell, so a boundary that binds the mover can have a higher one than the crystal and still carry more. H, B, C, N and O were made to travel only as interstitials. This sort missed its lab check, of activation energies in metals. Differences between guests in one metal were off by 0.41 eV, or 148% of their measured size. Differences between metals' self-diffusion were off by 0.50 eV, or 54% of their measured size. Most guests' measurements are of the triple product, which includes segregation, and were compared with the route's top over the guest in the perfect crystal. The median of three of our higher-energy boundaries stood for a polycrystal. Each was taken in its easiest direction, though a real polycrystal needs the harder ones too."], "members": [{"member": "Al (fcc)", "note": "For Cu in place of Al, with one Al vacancy, at the boundary: in its lowest form the two sides have sheared by 0.5 Å, which one defect couldn't do to a wide boundary, so its energy depends on the cell's coverage. For Cu in place of Al, with one Al vacancy, at the boundary: its highest hop along [310] moves 4 atoms at once, by 6.9 Å in all, in a cell only 8.9 Å wide, so its barrier may depend on that width.", "r²SCAN": -0.28, "PBEsol": -0.28, "RPBE": -0.22}, {"member": "Mo (bcc)", "r²SCAN": -0.88, "PBEsol": -0.8, "RPBE": -0.73}, {"member": "Rh (fcc)", "r²SCAN": -0.21, "PBEsol": -0.24, "RPBE": -0.2}, {"member": "Ir (fcc)", "r²SCAN": -0.27, "PBEsol": -0.29, "RPBE": -0.25}], "agreement": {"margin": 0.05, "all methods": {"on_each_member's_sign": {"agree": 4, "disagree": 0}, "on_each_pair's_order": {"agree": 3, "disagree": 0, "too_close_to_tell": 3}}, "PBEsol against r²SCAN": {"on_each_member's_sign": {"agree": 4, "disagree": 0}, "on_each_pair's_order": {"agree": 3, "disagree": 0, "too_close_to_tell": 3}, "mean_difference": 0.0075, "mean_absolute_difference_as_percent_of_the_mean_size": 7.9, "mean_absolute_difference_in_changes_between_members_as_percent_of_their_mean_size": 17.3}, "RPBE against r²SCAN": {"on_each_member's_sign": {"agree": 4, "disagree": 0}, "on_each_pair's_order": {"agree": 3, "disagree": 0, "too_close_to_tell": 3}, "mean_difference": 0.06, "mean_absolute_difference_as_percent_of_the_mean_size": 14.6, "mean_absolute_difference_in_changes_between_members_as_percent_of_their_mean_size": 22.8}}}, {"quantity": "activation energy in the easiest direction less the perfect crystal's, in eV", "methods_and_checks": ["r²SCAN forms and saddles in the DFT code, from a learned potential's search, with the other methods as single points on those structures, scaled to their own lattices. They're at 0 K, with one defect in a small periodic cell. Each activation energy counts from the lowest state in its own cell, so a boundary that binds the mover can have a higher one than the crystal and still carry more. H, B, C, N and O were made to travel only as interstitials. This sort missed its lab check, of activation energies in metals. Differences between guests in one metal were off by 0.41 eV, or 148% of their measured size. Differences between metals' self-diffusion were off by 0.50 eV, or 54% of their measured size. Most guests' measurements are of the triple product, which includes segregation, and were compared with the route's top over the guest in the perfect crystal. The median of three of our higher-energy boundaries stood for a polycrystal. Each was taken in its easiest direction, though a real polycrystal needs the harder ones too."], "members": [{"member": "Al (fcc)", "note": "For Cu in place of Al, with one Al vacancy, at the boundary: in its lowest form the two sides have sheared by 0.5 Å, which one defect couldn't do to a wide boundary, so its energy depends on the cell's coverage. For Cu in place of Al, with one Al vacancy, at the boundary: its highest hop along [310] moves 4 atoms at once, by 6.9 Å in all, in a cell only 8.9 Å wide, so its barrier may depend on that width.", "r²SCAN": -0.4, "PBEsol": -0.54, "RPBE": -0.32}, {"member": "Mo (bcc)", "r²SCAN": -1.78, "PBEsol": -1.43, "RPBE": -1.4}, {"member": "Rh (fcc)", "r²SCAN": -1.64, "PBEsol": -1.87, "RPBE": -1.59}, {"member": "Ir (fcc)", "r²SCAN": -1.61, "PBEsol": -1.84, "RPBE": -1.61}], "agreement": {"margin": 0.05, "all methods": {"on_each_member's_sign": {"agree": 4, "disagree": 0}, "on_each_pair's_order": {"agree": 3, "disagree": 2, "too_close_to_tell": 1}}, "PBEsol against r²SCAN": {"on_each_member's_sign": {"agree": 4, "disagree": 0}, "on_each_pair's_order": {"agree": 3, "disagree": 2, "too_close_to_tell": 1}, "mean_difference": -0.0625, "mean_absolute_difference_as_percent_of_the_mean_size": 17.5, "mean_absolute_difference_in_changes_between_members_as_percent_of_their_mean_size": 43.9}, "RPBE against r²SCAN": {"on_each_member's_sign": {"agree": 4, "disagree": 0}, "on_each_pair's_order": {"agree": 3, "disagree": 2, "too_close_to_tell": 1}, "mean_difference": 0.128, "mean_absolute_difference_as_percent_of_the_mean_size": 9.4, "mean_absolute_difference_in_changes_between_members_as_percent_of_their_mean_size": 28.1}}}, {"quantity": "activation energy of that mover's dilute flux in the easiest direction less the perfect crystal's, in eV (with the segregation energy counted)", "methods_and_checks": ["r²SCAN forms and saddles in the DFT code, from a learned potential's search, with the other methods as single points on those structures, scaled to their own lattices. They're at 0 K, with one defect in a small periodic cell. Each activation energy counts from the lowest state in its own cell, so a boundary that binds the mover can have a higher one than the crystal and still carry more. H, B, C, N and O were made to travel only as interstitials. This sort missed its lab check, of activation energies in metals. Differences between guests in one metal were off by 0.41 eV, or 148% of their measured size. Differences between metals' self-diffusion were off by 0.50 eV, or 54% of their measured size. Most guests' measurements are of the triple product, which includes segregation, and were compared with the route's top over the guest in the perfect crystal. The median of three of our higher-energy boundaries stood for a polycrystal. Each was taken in its easiest direction, though a real polycrystal needs the harder ones too."], "members": [{"member": "Al (fcc)", "note": "For Cu in place of Al, with one Al vacancy, at the boundary: in its lowest form the two sides have sheared by 0.5 Å, which one defect couldn't do to a wide boundary, so its energy depends on the cell's coverage. For Cu in place of Al, with one Al vacancy, at the boundary: its highest hop along [310] moves 4 atoms at once, by 6.9 Å in all, in a cell only 8.9 Å wide, so its barrier may depend on that width.", "r²SCAN": -0.68, "PBEsol": -0.82, "RPBE": -0.54}, {"member": "Mo (bcc)", "r²SCAN": -2.67, "PBEsol": -2.24, "RPBE": -2.14}, {"member": "Rh (fcc)", "r²SCAN": -1.85, "PBEsol": -2.11, "RPBE": -1.79}, {"member": "Ir (fcc)", "r²SCAN": -1.87, "PBEsol": -2.13, "RPBE": -1.86}], "agreement": {"margin": 0.05, "all methods": {"on_each_member's_sign": {"agree": 4, "disagree": 0}, "on_each_pair's_order": {"agree": 5, "disagree": 0, "too_close_to_tell": 1}}, "PBEsol against r²SCAN": {"on_each_member's_sign": {"agree": 4, "disagree": 0}, "on_each_pair's_order": {"agree": 5, "disagree": 0, "too_close_to_tell": 1}, "mean_difference": -0.0575, "mean_absolute_difference_as_percent_of_the_mean_size": 15.4, "mean_absolute_difference_in_changes_between_members_as_percent_of_their_mean_size": 36.6}, "RPBE against r²SCAN": {"on_each_member's_sign": {"agree": 4, "disagree": 0}, "on_each_pair's_order": {"agree": 5, "disagree": 0, "too_close_to_tell": 1}, "mean_difference": 0.185, "mean_absolute_difference_as_percent_of_the_mean_size": 10.5, "mean_absolute_difference_in_changes_between_members_as_percent_of_their_mean_size": 27.4}}}]}